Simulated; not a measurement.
{"formula": "Ca2Ag3TaO6", "space_group": "C2/m", "property": "infrared spectrum", "method": {"name": "r²SCAN, from the harmonic vibrations at Γ and the Born charges", "program": "dft", "known_error": "In our tests of r²SCAN on 200 measured infrared and Raman lines of 41 crystals, half of the frequencies were within 1.6% and nine in ten within 7%, soft ones worst, but no intensity was compared with a measurement."}, "notes": ["By symmetry, the optical modes are 7Ag + 8Bg, seen in Raman spectra alone; and 7Au + 11Bu, seen in infrared spectra alone.", "Only a few kinds of bond are examined in naming a mode's motion, so it may also stretch others.", "The lines are at their harmonic, transverse frequencies. Stability away from Γ wasn't calculated. Intensities are areas, averaged over directions and for a mole of the formula as it's written. A relative one has the largest as 100, and is null where symmetry forbids the line. Brackets give the direction of the field that is absorbed. Only the main shares of the kinetic energy are given.", "The values leave out spin–orbit coupling.", "The remaining notes are on the crystal's structure and ground state.", "r²SCAN puts Cu's and Ag's filled d levels too high, so such a compound's gap is typically 0.8 to 1.5 eV too narrow, and can close."], "structure": {"cell": {"a": 5.827, "b": 10.102, "c": 6.546, "beta": 107.6}, "sites": [["Ag", "2a", 0, 0, 0], ["Ag", "4g", 0, 0.3477, 0], ["Ca", "4h", 0, 0.1667, 0.5], ["Ta", "2d", 0, 0.5, 0.5], ["O", "4i", 0.1522, 0, 0.3289], ["O", "8j", 0.0871, 0.3547, 0.3299]], "relaxed_in": "r²SCAN", "starting_structure": "a guess, made by putting other elements into another crystal's structure, and relaxing or resizing it with learned potentials"}, "values": {"infrared_active_lines": 18, "strongest_line_cm-1": 530, "its_intensity_km_per_mol": 3570, "total_intensity_km_per_mol": 9076, "highest_polar_longitudinal_frequency_cm-1": 693, "lines": [{"frequency_cm-1": 40, "symmetry": "Bg", "relative_intensity": null, "raman_active": true, "kinetic_energy": "Ag 90%"}, {"frequency_cm-1": 52, "symmetry": "Au (∥ b)", "relative_intensity": 0, "raman_active": false, "kinetic_energy": "Ag 100%"}, {"frequency_cm-1": 59, "symmetry": "Bu (⊥ b)", "relative_intensity": 0, "raman_active": false, "kinetic_energy": "Ag 94%"}, {"frequency_cm-1": 75, "symmetry": "Ag", "relative_intensity": null, "raman_active": true, "kinetic_energy": "Ag 100%"}, {"frequency_cm-1": 85, "symmetry": "Au (∥ b)", "relative_intensity": 0, "raman_active": false, "kinetic_energy": "Ag 52%, Ta 27%"}, {"frequency_cm-1": 85, "symmetry": "Bu (⊥ b)", "relative_intensity": 0, "raman_active": false, "kinetic_energy": "Ag 53%, Ta 28%"}, {"frequency_cm-1": 109, "symmetry": "Bg", "relative_intensity": null, "raman_active": true, "kinetic_energy": "Ca 74%, O 16%"}, {"frequency_cm-1": 112, "symmetry": "Bu (⊥ b)", "relative_intensity": 0, "raman_active": false, "kinetic_energy": "Ta 45%, Ca 43%"}, {"frequency_cm-1": 139, "symmetry": "Bu (⊥ b)", "relative_intensity": 1, "raman_active": false, "kinetic_energy": "Ag 78%, O 17%"}, {"frequency_cm-1": 139, "symmetry": "Bg", "relative_intensity": null, "raman_active": true, "kinetic_energy": "Ag 82%, O 17%"}, {"frequency_cm-1": 253, "symmetry": "Bu (⊥ b)", "relative_intensity": 2, "raman_active": false, "kinetic_energy": "Ca 40%, Ag 36%, Ta 21%"}, {"frequency_cm-1": 259, "symmetry": "Bu (⊥ b)", "relative_intensity": 0, "raman_active": false, "kinetic_energy": "Ca 49%, Ta 36%"}, {"frequency_cm-1": 260, "symmetry": "Au (∥ b)", "relative_intensity": 0, "raman_active": false, "kinetic_energy": "Ca 56%, Ta 38%"}, {"frequency_cm-1": 286, "symmetry": "Bg", "relative_intensity": null, "raman_active": true, "kinetic_energy": "O 82%, Ca 18%"}, {"frequency_cm-1": 296, "symmetry": "Ag", "relative_intensity": null, "raman_active": true, "kinetic_energy": "Ca 90%"}, {"frequency_cm-1": 296, "symmetry": "Bg", "relative_intensity": null, "raman_active": true, "kinetic_energy": "Ca 89%"}, {"frequency_cm-1": 312, "symmetry": "Ag", "relative_intensity": null, "raman_active": true, "kinetic_energy": "O 92%"}, {"frequency_cm-1": 325, "symmetry": "Bu (⊥ b)", "relative_intensity": 59, "raman_active": false, "kinetic_energy": "O 71%, Ca 24%"}, {"frequency_cm-1": 326, "symmetry": "Au (∥ b)", "relative_intensity": 45, "raman_active": false, "kinetic_energy": "O 77%, Ca 19%"}, {"frequency_cm-1": 339, "symmetry": "Au (∥ b)", "relative_intensity": 17, "raman_active": false, "kinetic_energy": "O 96%"}, {"frequency_cm-1": 344, "symmetry": "Bg", "relative_intensity": null, "raman_active": true, "kinetic_energy": "O 83%"}, {"frequency_cm-1": 361, "symmetry": "Bu (⊥ b)", "relative_intensity": 6, "raman_active": false, "kinetic_energy": "O 87%"}, {"frequency_cm-1": 366, "symmetry": "Au (∥ b)", "relative_intensity": 1, "raman_active": false, "kinetic_energy": "O 100%"}, {"frequency_cm-1": 409, "symmetry": "Bu (⊥ b)", "relative_intensity": 0, "raman_active": false, "kinetic_energy": "O 92%"}, {"frequency_cm-1": 421, "symmetry": "Ag", "relative_intensity": null, "raman_active": true, "kinetic_energy": "O 98%"}, {"frequency_cm-1": 430, "symmetry": "Bg", "relative_intensity": null, "raman_active": true, "kinetic_energy": "O 96%"}, {"frequency_cm-1": 513, "symmetry": "Ag", "relative_intensity": null, "raman_active": true, "kinetic_energy": "O 100%"}, {"frequency_cm-1": 530, "symmetry": "Bu (⊥ b)", "relative_intensity": 100, "raman_active": false, "kinetic_energy": "O 87%", "motion": "stretches Ag–O and Ta–O"}, {"frequency_cm-1": 562, "symmetry": "Au (∥ b)", "relative_intensity": 11, "raman_active": false, "kinetic_energy": "O 99%", "motion": "stretches Ag–O and Ta–O"}, {"frequency_cm-1": 568, "symmetry": "Ag", "relative_intensity": null, "raman_active": true, "kinetic_energy": "O 100%", "motion": "stretches Ta–O and Ag–O"}, {"frequency_cm-1": 586, "symmetry": "Bg", "relative_intensity": null, "raman_active": true, "kinetic_energy": "O 94%", "motion": "stretches Ag–O and Ta–O"}, {"frequency_cm-1": 588, "symmetry": "Bu (⊥ b)", "relative_intensity": 12, "raman_active": false, "kinetic_energy": "O 94%", "motion": "stretches Ag–O"}, {"frequency_cm-1": 743, "symmetry": "Ag", "relative_intensity": null, "raman_active": true, "kinetic_energy": "O 100%", "motion": "stretches Ta–O and Ag–O"}]}, "ground_state": {"method": "r²SCAN", "program": "dft", "energy_above_hull_meV_per_atom": 0, "magnetic_order": "none"}, "notes_on_the_results": {"notes": ["The Born charges, as means over directions and each element's atoms, are 0.95 for Ag, 2.42 for Ca, 6.76 for Ta and −2.41 for O. A line's dipole needn't follow from the mean Born charges, since their principal values run from 0.38 to 1.97 for Ag, from 1.87 to 2.72 for Ca and from −3.78 to −1.56 for O."]}, "run_times": {"this_property": ["r²SCAN DFPT Γ-point phonons, permittivity and Born charges with their ground state (12 atoms, 100 k-points, further k-points of its own for the field's response): 26 s on 16 vCPUs (AMD EPYC)."]}}